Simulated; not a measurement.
{"material": "P-6m2 ZrTe(10-10) on Fm-3m MgO(100)", "family": "metals on semiconductors and insulators", "design": {"substrate": "MgO", "film": "ZrTe", "fit": 1}, "method": "One abrupt interface between two stoichiometric slabs in vacuum, at 0 K, with the film strained to the substrate. Indices are on the axes of each space group's standard setting. Each crystal was relaxed beforehand in r²SCAN+rVV10 in VASP. The learned potential PET-MAD ranked its faces and endings, and with D3 chose the arrangement, and but for magnetic metals and some other magnets set the film's thinning and inner displacements and each slab's far face, which DFT holds as they are. r²SCAN+rVV10 in our DFT code (PAW, 480 eV, dipole correction) relaxed up to 6 Å on each side of the interface, and the same atoms of each slab alone, for up to three pairs of endings. The values are those of the pair with the highest work of separation less the cost of its two cuts, which is the potential's less what the bare slabs gain in DFT. Band edges are those of the unstrained bulk crystals in HSE06, plus any spin–orbit shift from r²SCAN in VASP, lined up by the atoms' potentials in each slab's middle, and followed to the interface along any field there.", "check_against_measurements": {"summary": "The barriers were compared with published measurements on 249 pairs, whatever face was measured and with a pair's two barriers related by its measured gap, and were 0.45 eV off for electrons and 0.53 for holes (root mean square), with the largest misses on wide gaps. Their differences between two substrates under one metal beat predicting none, though for electrons only narrowly without the gaps of over 5 eV, but those between two metals on one substrate didn't: they were 0.44 eV off against 0.38, though 70% of those measured at 0.2 eV or more had the right sign. The works were compared with those of 62 pairs, mostly from liquid drops on ceramics or glass and then raised by 28% (the median by which the solid metals' calculated surface energies exceed their liquids' measured surface tensions), and were 0.76 J/m² too high on average, most of all on nitrides, SiC and diamond, and their differences were worse than predicting none (1.04 against 0.54 J/m²). The dipole is unchecked. Where two metals' barriers were calculated to differ by 0.65 eV or more, the measured difference was typically a third of that, so a ranking of metals is the calculation's, and may not hold in real contacts. The 25 electron barriers that were calculated at 0.6 eV or less, with 1.5 eV or more for holes, were 0.5 eV too low on average. About a fifth of the library was added after this comparison: most of its magnets, ordered alloys and semimetals, every crystal of over 24 atoms, and those with Pr, Nd or a noble gas. Eleven electron barriers with those metals, seven of them Cr's, were then 0.77 eV off, or 0.43 without Cr on BN, which was 2.2 eV too low. Three more were stopped unfinished.", "properties": {"electron barrier": {"bar": "missed, with an error in a change of substrate of 0.63 eV, against a bar of 0.40 and 1.31 for predicting no change", "least_change_taken_as_resolved": "0.65 eV"}, "hole barrier": {"bar": "missed, with an error in a change of substrate of 0.80 eV, against a bar of 0.40 and 1.71 for predicting no change", "least_change_taken_as_resolved": "0.8 eV"}}, "failed": {"a barrier's change between two metals on one substrate": "an error of 0.44 eV, against a bar of 0.40 and 0.38 for predicting no change", "work of separation": "an error in a change of 1.04 J/m², against a bar of 0.45 and 0.54 for predicting no change"}}, "known_limit": "Against measurements of liquid metals on crystals with a gap, this method's works of separation did worse than predicting no change. They are those of ideal, clean faces, and can be many times the measured ones, above all on diamond, SiC and nitrides. Our DFT code often warns that a k-mesh, which is shifted off Γ, lacks the crystal's symmetry. For 107 bulk crystals with that warning, the HSE06 gaps were within 0.1 eV of VASP's. Its effect on the slabs is untested.", "warnings": ["Nothing tests how far the two crystals would react in time, or whether this interface could be grown. Other faces, endings or oxygen contents can give very different values."], "substrate": {"formula": "MgO", "space_group": "Fm-3m", "lattice_lengths_A": [4.185, 4.185, 4.185], "face": "(100)", "cells_in_the_ending": 1, "outer_planes_before_relaxing": "MgO, MgO at 2.1 Å", "on_the_relaxed_bare_face": "each element's outermost atom lies at a depth of 0.0 Å for O and 0.0 Å for Mg", "hse06_gap_eV": 6.69, "r2scan_rvv10_gap_without_spin_orbit_coupling_eV": 5.78, "spin_orbit_coupling_included": false, "bare_ionisation_energy_eV": 6.3, "bare_electron_affinity_eV": -0.39}, "film": {"formula": "ZrTe", "space_group": "P-6m2", "lattice_lengths_A": [3.785, 3.785, 3.873], "face": "(10-10)", "cells_in_the_ending": 1, "outer_planes_before_relaxing": "Te, Zr at 1.1 Å", "on_the_relaxed_bare_face": "each element's outermost atom lies at a depth of 0.0 Å for Te and 1.3 Å for Zr", "note": "The lattice lengths are the unstrained crystal's, and the bare levels the strained film's.", "bare_work_function_eV": 4.51}, "fit": "5 cells of ZrTe(10-10) on 8 of MgO(100), with [1-21-6] along [001], in 70.0 Å² and 184 atoms; the film is strained by −1.1% and −3.4% in the plane and +2.5% along its normal", "values": {"electron_barrier_eV": 4.62, "hole_barrier_eV": 2.07, "work_of_separation_J_per_m2": 0.34, "shortest_distance_across_A": 3.35, "interface_dipole_eV": 0.28}, "standard_errors": {}, "definitions": {"electron_barrier_eV": "The substrate's conduction edge less the Fermi level.", "hole_barrier_eV": "The Fermi level less the substrate's valence edge.", "work_of_separation_J_per_m2": "The energy to part the interface into two relaxed slabs, with the film still strained.", "shortest_distance_across_A": "The shortest distance between an atom of the substrate and one of the film.", "interface_dipole_eV": "How far joining raises the film's levels against the substrate's, from where a common vacuum level puts them."}, "search": ["the learned potential PET-MAD, with D3's dispersion, relaxed 32 placings, and has a work of separation of 0.62 J/m² for this one", "MgO ends, before relaxing and in one cell of its face, in MgO, MgO at 2.1 Å", "ZrTe ends, before relaxing and in one cell of its face, in Te, Zr at 1.1 Å"], "other_endings": [], "bonding": "shortest distance across 3.35 Å (Te–O, the film's atom first); contacts within 1.17 times their covalent radii and 0.7 Å of both atoms' shortest: none", "structure": {"cell_A": [[5.918, 5.918, 0.0], [-5.918, 5.918, 0.0], [0.0, 0.0, 44.8]], "symbols": "Mg O Mg O Mg O Mg O Mg O Mg O Mg O Mg O Mg O Mg O Mg O Mg O Mg O Mg O Mg O Mg O Mg O Mg O Mg O Mg O Mg O Mg O Mg O Mg O Mg O Mg O Mg O Mg O Mg O Mg O Mg O Mg O Mg O Mg O Mg O Mg O Mg O Mg O Mg O Mg O Mg O Mg O Mg O Mg O Mg O Mg O Mg O Mg O Mg O Mg O Mg O Mg O Mg O Mg O Mg O Mg O Mg O Mg O Mg O Mg O Mg O Mg O Mg O Mg O Mg O Mg O Mg O Mg O Mg O Mg O Mg O Mg O Zr Te Zr Te Zr Te Zr Te Zr Te Zr Te Zr Te Zr Te Zr Te Zr Te Zr Te Zr Te Zr Te Zr Te Zr Te Zr Te Zr Te Zr Te Zr Te Zr Te", "substrate_atoms": 144, "positions_from_the_learned_potential_A": [[2.96, 8.88, 6.82], [-1.48, 4.44, 6.8], [-1.48, 4.44, 8.91], [2.96, 8.88, 8.92], [-0.0, 5.92, 11.0], [-1.48, 4.44, 11.02], [-1.48, 4.44, 13.1], [-2.96, 5.92, 13.1], [-2.96, 2.96, 15.19], [-1.48, 4.44, 15.19], [-1.48, 4.44, 17.28], [-0.0, 2.96, 17.28], [2.96, 8.88, 19.4], [-1.48, 4.44, 19.36], [-1.48, 4.44, 21.49], [2.96, 8.87, 21.46], [-2.94, 2.96, 23.64], [-1.47, 4.44, 23.55], [-2.96, 5.92, 6.82], [-1.48, 7.4, 6.8], [-1.48, 7.4, 8.91], [-2.96, 5.92, 8.92], [-0.0, 8.88, 11.0], [-1.48, 7.4, 11.02], [-1.48, 7.4, 13.1], [2.96, 2.96, 13.1], [-2.96, 5.92, 15.19], [-1.48, 7.4, 15.19], [-1.48, 7.4, 17.28], [-0.0, 5.92, 17.28], [-2.96, 5.92, 19.39], [-1.48, 7.4, 19.36], [-1.47, 7.4, 21.49], [-2.95, 5.92, 21.44], [-2.95, 5.93, 23.56], [-1.49, 7.42, 23.54], [5.92, 5.92, 6.82], [1.48, 1.48, 6.8], [1.48, 1.48, 8.91], [5.92, 5.92, 8.92], [2.96, 2.96, 11.0], [1.48, 1.48, 11.02], [1.48, 1.48, 13.1], [0.0, 2.96, 13.1], [0.0, 0.0, 15.19], [1.48, 1.48, 15.19], [1.48, 1.48, 17.28], [-2.96, 5.92, 17.28], [-0.0, 11.83, 19.39], [1.48, 1.48, 19.35], [-4.44, 7.4, 21.47], [0.0, 11.83, 21.44], [-5.91, 5.92, 23.57], [-4.43, 7.4, 23.51], [-0.0, 2.96, 6.82], [1.48, 4.44, 6.8], [1.48, 4.44, 8.91], [-0.0, 2.96, 8.92], [2.96, 5.92, 11.0], [1.48, 4.44, 11.02], [1.48, 4.44, 13.1], [0.0, 5.92, 13.1], [-0.0, 2.96, 15.19], [1.48, 4.44, 15.19], [1.48, 4.44, 17.28], [2.96, 2.96, 17.28], [-0.0, 2.96, 19.39], [1.48, 4.44, 19.36], [1.48, 4.45, 21.49], [-0.0, 2.96, 21.44], [0.0, 2.95, 23.57], [1.47, 4.42, 23.54], [-0.0, 5.92, 6.82], [1.48, 7.4, 6.8], [1.48, 7.4, 8.91], [-0.0, 5.92, 8.92], [2.96, 8.88, 11.0], [1.48, 7.4, 11.02], [1.48, 7.4, 13.1], [0.0, 8.88, 13.1], [-0.0, 5.92, 15.19], [1.48, 7.4, 15.19], [1.48, 7.4, 17.28], [2.96, 5.92, 17.28], [0.0, 5.92, 19.4], [1.48, 7.4, 19.36], [1.48, 7.4, 21.51], [0.0, 5.92, 21.46], [-0.01, 5.92, 23.62], [1.48, 7.4, 23.6], [-0.0, 8.88, 6.82], [1.48, 10.36, 6.8], [1.48, 10.36, 8.91], [-0.0, 8.88, 8.92], [-2.96, 5.92, 11.0], [1.48, 10.36, 11.02], [-4.44, 4.44, 13.1], [-5.92, 5.92, 13.1], [-0.0, 8.88, 15.19], [-4.44, 4.44, 15.19], [-4.44, 4.44, 17.28], [-2.96, 2.96, 17.28], [0.0, 8.88, 19.4], [-4.44, 4.44, 19.36], [-4.43, 4.43, 21.49], [0.01, 8.88, 21.46], [0.0, 8.89, 23.63], [-4.42, 4.45, 23.55], [2.96, 2.96, 6.82], [4.44, 4.44, 6.8], [4.44, 4.44, 8.91], [2.96, 2.96, 8.92], [5.92, 5.92, 11.0], [4.44, 4.44, 11.02], [4.44, 4.44, 13.1], [2.96, 5.92, 13.1], [2.96, 2.96, 15.19], [4.44, 4.44, 15.19], [4.44, 4.44, 17.28], [-0.0, 8.88, 17.28], [2.96, 2.96, 19.39], [-1.48, 10.36, 19.36], [-1.48, 10.36, 21.49], [2.96, 2.96, 21.44], [2.95, 2.96, 23.56], [-1.48, 10.36, 23.55], [2.96, 5.92, 6.82], [4.44, 7.4, 6.8], [4.44, 7.4, 8.91], [2.96, 5.92, 8.92], [-0.0, 2.96, 11.0], [4.44, 7.4, 11.02], [-1.48, 1.48, 13.1], [2.96, 8.88, 13.1], [2.96, 5.92, 15.19], [-1.48, 1.48, 15.19], [4.44, 7.4, 17.28], [5.92, 5.92, 17.28], [2.96, 5.92, 19.4], [4.44, 7.4, 19.36], [4.43, 7.39, 21.49], [2.96, 5.92, 21.46], [2.96, 5.91, 23.63], [-1.46, 1.47, 23.55], [3.16, 6.88, 38.0], [0.8, 5.7, 37.05], [4.94, 6.29, 34.82], [2.57, 5.1, 33.67], [3.16, 6.88, 31.47], [0.8, 5.69, 30.32], [4.96, 6.29, 28.11], [2.6, 5.12, 26.8], [1.98, 3.33, 38.0], [-0.39, 2.15, 37.05], [-2.16, 8.65, 34.82], [1.39, 1.55, 33.67], [1.98, 3.33, 31.47], [-0.39, 2.14, 30.32], [-2.16, 8.65, 28.11], [1.39, 1.56, 26.81], [-5.12, 5.7, 38.0], [4.35, 4.51, 37.05], [-3.35, 5.1, 34.82], [0.2, 9.84, 33.67], [-5.12, 5.7, 31.47], [4.35, 4.51, 30.31], [-3.35, 5.11, 28.11], [0.19, 9.82, 26.8], [-0.39, 8.06, 38.0], [-2.76, 6.88, 37.05], [1.39, 7.47, 34.82], [-0.98, 6.29, 33.67], [-0.39, 8.06, 31.47], [-2.75, 6.88, 30.31], [1.39, 7.47, 28.11], [-0.96, 6.26, 26.81], [-1.57, 4.51, 38.0], [1.98, 9.25, 37.05], [0.2, 3.92, 34.82], [-2.16, 2.74, 33.67], [-1.57, 4.51, 31.47], [1.98, 9.25, 30.31], [0.22, 3.91, 28.11], [-2.17, 2.75, 26.8]], "relaxed_positions_A": [[2.96, 8.88, 6.82], [-1.48, 4.44, 6.8], [-1.48, 4.44, 8.91], [2.96, 8.88, 8.92], [-0.0, 5.92, 11.0], [-1.48, 4.44, 11.02], [-1.48, 4.44, 13.1], [-2.96, 5.92, 13.1], [-2.96, 2.96, 15.19], [-1.48, 4.44, 15.19], [-1.48, 4.44, 17.28], [0.0, 2.96, 17.28], [2.96, 8.88, 19.38], [-1.48, 4.44, 19.39], [-1.48, 4.44, 21.49], [2.96, 8.87, 21.49], [-2.96, 2.96, 23.59], [-1.48, 4.44, 23.61], [-2.96, 5.92, 6.82], [-1.48, 7.4, 6.8], [-1.48, 7.4, 8.91], [-2.96, 5.92, 8.92], [-0.0, 8.88, 11.0], [-1.48, 7.4, 11.02], [-1.48, 7.4, 13.1], [2.96, 2.96, 13.1], [-2.96, 5.92, 15.19], [-1.48, 7.4, 15.19], [-1.48, 7.4, 17.28], [0.0, 5.92, 17.28], [-2.96, 5.92, 19.38], [-1.48, 7.4, 19.39], [-1.48, 7.4, 21.48], [-2.96, 5.92, 21.48], [-2.96, 5.92, 23.56], [-1.49, 7.41, 23.61], [5.92, 5.92, 6.82], [1.48, 1.48, 6.8], [1.48, 1.48, 8.91], [5.92, 5.92, 8.92], [2.96, 2.96, 11.0], [1.48, 1.48, 11.02], [1.48, 1.48, 13.1], [0.0, 2.96, 13.1], [0.0, 0.0, 15.19], [1.48, 1.48, 15.19], [1.48, 1.48, 17.28], [-2.96, 5.92, 17.28], [-0.0, 11.84, 19.38], [1.48, 1.48, 19.38], [-4.44, 7.4, 21.48], [-0.0, 11.83, 21.48], [-5.92, 5.92, 23.56], [-4.44, 7.4, 23.58], [-0.0, 2.96, 6.82], [1.48, 4.44, 6.8], [1.48, 4.44, 8.91], [-0.0, 2.96, 8.92], [2.96, 5.92, 11.0], [1.48, 4.44, 11.02], [1.48, 4.44, 13.1], [0.0, 5.92, 13.1], [0.0, 2.96, 15.19], [1.48, 4.44, 15.19], [1.48, 4.44, 17.28], [2.96, 2.96, 17.28], [-0.0, 2.96, 19.38], [1.48, 4.44, 19.39], [1.48, 4.44, 21.49], [-0.0, 2.96, 21.48], [-0.0, 2.96, 23.56], [1.47, 4.43, 23.61], [-0.0, 5.92, 6.82], [1.48, 7.4, 6.8], [1.48, 7.4, 8.91], [-0.0, 5.92, 8.92], [2.96, 8.88, 11.0], [1.48, 7.4, 11.02], [1.48, 7.4, 13.1], [0.0, 8.88, 13.1], [0.0, 5.92, 15.19], [1.48, 7.4, 15.19], [1.48, 7.4, 17.28], [2.96, 5.92, 17.28], [0.0, 5.92, 19.38], [1.48, 7.4, 19.39], [1.48, 7.4, 21.49], [0.0, 5.92, 21.49], [-0.0, 5.92, 23.58], [1.48, 7.4, 23.63], [-0.0, 8.88, 6.82], [1.48, 10.36, 6.8], [1.48, 10.36, 8.91], [-0.0, 8.88, 8.92], [-2.96, 5.92, 11.0], [1.48, 10.36, 11.02], [-4.44, 4.44, 13.1], [-5.92, 5.92, 13.1], [0.0, 8.88, 15.19], [-4.44, 4.44, 15.19], [-4.44, 4.44, 17.28], [-2.96, 2.96, 17.28], [0.0, 8.88, 19.38], [-4.44, 4.44, 19.39], [-4.44, 4.44, 21.49], [0.0, 8.88, 21.49], [-0.0, 8.88, 23.58], [-4.43, 4.45, 23.61], [2.96, 2.96, 6.82], [4.44, 4.44, 6.8], [4.44, 4.44, 8.91], [2.96, 2.96, 8.92], [5.92, 5.92, 11.0], [4.44, 4.44, 11.02], [4.44, 4.44, 13.1], [2.96, 5.92, 13.1], [2.96, 2.96, 15.19], [4.44, 4.44, 15.19], [4.44, 4.44, 17.28], [0.0, 8.88, 17.28], [2.96, 2.96, 19.38], [-1.48, 10.36, 19.39], [-1.48, 10.36, 21.49], [2.96, 2.96, 21.48], [2.96, 2.96, 23.55], [-1.48, 10.36, 23.6], [2.96, 5.92, 6.82], [4.44, 7.4, 6.8], [4.44, 7.4, 8.91], [2.96, 5.92, 8.92], [-0.0, 2.96, 11.0], [4.44, 7.4, 11.02], [-1.48, 1.48, 13.1], [2.96, 8.88, 13.1], [2.96, 5.92, 15.19], [-1.48, 1.48, 15.19], [4.44, 7.4, 17.28], [5.92, 5.92, 17.28], [2.96, 5.92, 19.38], [4.44, 7.4, 19.39], [4.44, 7.4, 21.49], [2.96, 5.92, 21.49], [2.96, 5.91, 23.58], [-1.47, 1.47, 23.61], [3.17, 6.88, 38.06], [0.8, 5.7, 37.11], [4.95, 6.29, 34.88], [2.58, 5.1, 33.73], [3.17, 6.88, 31.51], [0.8, 5.7, 30.37], [4.94, 6.29, 28.19], [2.59, 5.1, 26.92], [1.98, 3.33, 38.06], [-0.38, 2.14, 37.11], [-2.16, 8.65, 34.88], [1.39, 1.55, 33.73], [1.99, 3.33, 31.51], [-0.38, 2.14, 30.38], [-2.16, 8.65, 28.19], [1.39, 1.55, 26.93], [-5.12, 5.7, 38.06], [4.35, 4.51, 37.11], [-3.34, 5.1, 34.88], [0.21, 9.84, 33.73], [-5.12, 5.69, 31.51], [4.35, 4.51, 30.37], [-3.34, 5.1, 28.19], [0.2, 9.83, 26.92], [-0.38, 8.06, 38.06], [-2.75, 6.88, 37.11], [1.39, 7.47, 34.88], [-0.97, 6.29, 33.73], [-0.38, 8.06, 31.51], [-2.75, 6.88, 30.38], [1.39, 7.47, 28.18], [-0.97, 6.27, 26.92], [-1.57, 4.51, 38.06], [1.98, 9.25, 37.11], [0.21, 3.92, 34.88], [-2.16, 2.73, 33.73], [-1.56, 4.51, 31.51], [1.99, 9.24, 30.37], [0.21, 3.92, 28.19], [-2.16, 2.75, 26.92]], "largest_force_eV_per_A": 0.069}, "run_times": ["structure search with the learned potential PET-MAD and D3 (184 atoms): 183 s on 16 vCPUs (AMD EPYC).", "r²SCAN+rVV10 potentials and edges of a bulk crystal in our DFT code (2 atoms): 6 s on 16 vCPUs (Intel Xeon).", "HSE06 band edges of a bulk crystal in our DFT code (2 atoms): 4 s on 16 vCPUs (AMD EPYC).", "r²SCAN+rVV10 relaxation of a slab in our DFT code, 3 runs (40 to 184 atoms): 28 to 493 s each on 16 vCPUs (AMD EPYC).", "r²SCAN+rVV10 single point of a slab in our DFT code, 3 runs (40 to 184 atoms): 15 to 371 s each on 16 vCPUs (AMD EPYC, Intel Xeon)."]}